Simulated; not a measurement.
{"formula": "Nb2TeSe8", "space_group": "I422", "property": "Bader charges", "method": {"name": "r²SCAN+rVV10, with Bader's analysis of the density", "program": "our DFT code", "known_error": "In our tests on over 100 crystals, our DFT code's and VASP's mean charges of an element differed by 0.01 e in the median, and by about 0.3 e at most, in perchlorates, where our DFT code's match a calculation with all the electrons."}, "notes": ["Sites are numbered by element in the order of the structure's list, and are given only where an element's atoms differ by 0.05 e or more.", "A Bader charge is not an oxidation state: in a salt it's usually smaller, and in an alloy it also counts how the atoms share the space.", "Our own script averages the atoms' charges, and gives any maximum of the density on a bond between two like atoms of a non-metal or metalloid to those atoms.", "Electrons between the atoms, as in an electride, count as an atom's unless the density has a maximum there.", "The values leave out spin–orbit coupling."], "caution": "The crystal's structure or ground state is in some doubt; see the notes after the results.", "structure": {"cell": {"a": 9.5, "c": 12.805}, "sites": [["Nb", "4c", 0, 0.5, 0], ["Nb", "4d", 0, 0.5, 0.25], ["Te", "4e", 0, 0, 0.1062], ["Se", "16k", 0.0463, 0.2824, 0.369], ["Se", "16k", 0.1214, 0.3101, 0.8811]], "relaxed_in": "r²SCAN+rVV10", "starting_structure": "a guess, made by putting other elements into another crystal's structure, and relaxing or resizing it with learned potentials"}, "values": {"mean_charges_e": {"Nb": 1.6, "Te": -0.05, "Se": -0.4}, "charges_of_unlike_sites_e": {"Se1": -0.42, "Se2": -0.37}, "mean_basin_volumes_Å3": {"Nb": 12.9, "Te": 37.1, "Se": 28.0}}, "ground_state": {"method": "r²SCAN+rVV10", "program": "our DFT code", "energy_above_hull_meV_per_atom": 3, "magnetic_order": "none"}, "notes_on_the_results": {"notes": ["The remaining notes are on the crystal's structure and ground state.", "The ground state's bands, in r²SCAN+rVV10, touch or overlap only slightly, and that functional can close a real gap.", "Spin–orbit coupling takes the ground state's density of states at the Fermi level from 0.11 to 0.14 per eV per atom."]}, "run_times": {"this_property": ["Our DFT code, r²SCAN+rVV10 single point with Bader charges (22 atoms, 192 k-points): 44 s on 16 vCPUs (AMD EPYC)."]}}